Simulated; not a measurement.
{"series": "Diffusion of B along the Σ3 (110) twist boundary of metals", "what_changes": "the host", "about": "These values are gathered from the members' own records, and the series may have further members that aren't given here. A pair of members is compared in the methods that have both. The methods disagree on it if two put it in opposite orders, each by more than any stated margin, and it's otherwise too close to tell if one is within that margin. Signs are counted likewise. A percentage is null where the mean size is within the margin. Agreement between methods doesn't show that they're right.", "quantities": [{"quantity": "activation energy in the easiest direction, in eV", "methods_and_checks": ["r²SCAN forms and saddles in the DFT code, from a learned potential's search, with the other methods as single points on those structures, scaled to their own lattices. They're at 0 K, with one defect in a small periodic cell. Each activation energy counts from the lowest state in its own cell, so a boundary that binds the mover can have a higher one than the crystal and still carry more. H, B, C, N and O were made to travel only as interstitials. This sort missed its lab check, of activation energies in metals. Differences between guests in one metal were off by 0.41 eV, or 148% of their measured size. Differences between metals' self-diffusion were off by 0.50 eV, or 54% of their measured size. Most guests' measurements are of the triple product, which includes segregation, and were compared with the route's top over the guest in the perfect crystal. The median of three of our higher-energy boundaries stood for a polycrystal. Each was taken in its easiest direction, though a real polycrystal needs the harder ones too."], "members": [{"member": "Mo (bcc)", "note": "For B as an interstitial, at the boundary: at its highest point along [1-12] the two sides have sheared by 0.5 Å, which one defect couldn't do to a wide boundary, so that barrier may depend on the cell's width.", "r²SCAN": 1.68, "PBEsol": 1.63, "RPBE": 1.58}, {"member": "W (bcc)", "note": "For B as an interstitial, at the boundary: at its highest point along [1-12] the two sides have sheared by 0.5 Å, which one defect couldn't do to a wide boundary, so that barrier may depend on the cell's width.", "r²SCAN": 2.04, "PBEsol": 1.95, "RPBE": 1.9}], "agreement": {"margin": 0.05, "all methods": {"on_each_member's_sign": {"agree": 2, "disagree": 0}, "on_each_pair's_order": {"agree": 1, "disagree": 0}}, "PBEsol against r²SCAN": {"on_each_member's_sign": {"agree": 2, "disagree": 0}, "on_each_pair's_order": {"agree": 1, "disagree": 0}, "mean_difference": -0.07, "mean_absolute_difference_as_percent_of_the_mean_size": 3.8, "mean_absolute_difference_in_changes_between_members_as_percent_of_their_mean_size": 11.1}, "RPBE against r²SCAN": {"on_each_member's_sign": {"agree": 2, "disagree": 0}, "on_each_pair's_order": {"agree": 1, "disagree": 0}, "mean_difference": -0.12, "mean_absolute_difference_as_percent_of_the_mean_size": 6.5, "mean_absolute_difference_in_changes_between_members_as_percent_of_their_mean_size": 11.1}}}, {"quantity": "segregation energy of the lowest state, in eV (negative where it's bound)", "methods_and_checks": ["r²SCAN forms and saddles in the DFT code, from a learned potential's search, with the other methods as single points on those structures, scaled to their own lattices. They're at 0 K, with one defect in a small periodic cell. Each activation energy counts from the lowest state in its own cell, so a boundary that binds the mover can have a higher one than the crystal and still carry more. H, B, C, N and O were made to travel only as interstitials. This sort missed its lab check, of activation energies in metals. Differences between guests in one metal were off by 0.41 eV, or 148% of their measured size. Differences between metals' self-diffusion were off by 0.50 eV, or 54% of their measured size. Most guests' measurements are of the triple product, which includes segregation, and were compared with the route's top over the guest in the perfect crystal. The median of three of our higher-energy boundaries stood for a polycrystal. Each was taken in its easiest direction, though a real polycrystal needs the harder ones too."], "members": [{"member": "Mo (bcc)", "note": "For B as an interstitial, at the boundary: at its highest point along [1-12] the two sides have sheared by 0.5 Å, which one defect couldn't do to a wide boundary, so that barrier may depend on the cell's width.", "r²SCAN": -1.27, "PBEsol": -1.23, "RPBE": -1.17}, {"member": "W (bcc)", "note": "For B as an interstitial, at the boundary: at its highest point along [1-12] the two sides have sheared by 0.5 Å, which one defect couldn't do to a wide boundary, so that barrier may depend on the cell's width.", "r²SCAN": -1.65, "PBEsol": -1.58, "RPBE": -1.5}], "agreement": {"margin": 0.05, "all methods": {"on_each_member's_sign": {"agree": 2, "disagree": 0}, "on_each_pair's_order": {"agree": 1, "disagree": 0}}, "PBEsol against r²SCAN": {"on_each_member's_sign": {"agree": 2, "disagree": 0}, "on_each_pair's_order": {"agree": 1, "disagree": 0}, "mean_difference": 0.055, "mean_absolute_difference_as_percent_of_the_mean_size": 3.8, "mean_absolute_difference_in_changes_between_members_as_percent_of_their_mean_size": 7.9}, "RPBE against r²SCAN": {"on_each_member's_sign": {"agree": 2, "disagree": 0}, "on_each_pair's_order": {"agree": 1, "disagree": 0}, "mean_difference": 0.125, "mean_absolute_difference_as_percent_of_the_mean_size": 8.6, "mean_absolute_difference_in_changes_between_members_as_percent_of_their_mean_size": 13.2}}}, {"quantity": "activation energy in the easiest direction less the perfect crystal's, in eV", "methods_and_checks": ["r²SCAN forms and saddles in the DFT code, from a learned potential's search, with the other methods as single points on those structures, scaled to their own lattices. They're at 0 K, with one defect in a small periodic cell. Each activation energy counts from the lowest state in its own cell, so a boundary that binds the mover can have a higher one than the crystal and still carry more. H, B, C, N and O were made to travel only as interstitials. This sort missed its lab check, of activation energies in metals. Differences between guests in one metal were off by 0.41 eV, or 148% of their measured size. Differences between metals' self-diffusion were off by 0.50 eV, or 54% of their measured size. Most guests' measurements are of the triple product, which includes segregation, and were compared with the route's top over the guest in the perfect crystal. The median of three of our higher-energy boundaries stood for a polycrystal. Each was taken in its easiest direction, though a real polycrystal needs the harder ones too."], "members": [{"member": "Mo (bcc)", "note": "For B as an interstitial, at the boundary: at its highest point along [1-12] the two sides have sheared by 0.5 Å, which one defect couldn't do to a wide boundary, so that barrier may depend on the cell's width.", "r²SCAN": 0.4, "PBEsol": 0.4, "RPBE": 0.38}, {"member": "W (bcc)", "note": "For B as an interstitial, at the boundary: at its highest point along [1-12] the two sides have sheared by 0.5 Å, which one defect couldn't do to a wide boundary, so that barrier may depend on the cell's width.", "r²SCAN": 0.35, "PBEsol": 0.35, "RPBE": 0.33}], "agreement": {"margin": 0.05, "all methods": {"on_each_member's_sign": {"agree": 2, "disagree": 0}, "on_each_pair's_order": {"agree": 0, "disagree": 0, "too_close_to_tell": 1}}, "PBEsol against r²SCAN": {"on_each_member's_sign": {"agree": 2, "disagree": 0}, "on_each_pair's_order": {"agree": 0, "disagree": 0, "too_close_to_tell": 1}, "mean_difference": 0.0, "mean_absolute_difference_as_percent_of_the_mean_size": 0.0, "mean_absolute_difference_in_changes_between_members_as_percent_of_their_mean_size": 0.0}, "RPBE against r²SCAN": {"on_each_member's_sign": {"agree": 2, "disagree": 0}, "on_each_pair's_order": {"agree": 0, "disagree": 0, "too_close_to_tell": 1}, "mean_difference": -0.02, "mean_absolute_difference_as_percent_of_the_mean_size": 5.3, "mean_absolute_difference_in_changes_between_members_as_percent_of_their_mean_size": 0.0}}}, {"quantity": "activation energy of that mover's dilute flux in the easiest direction less the perfect crystal's, in eV (with the segregation energy counted)", "methods_and_checks": ["r²SCAN forms and saddles in the DFT code, from a learned potential's search, with the other methods as single points on those structures, scaled to their own lattices. They're at 0 K, with one defect in a small periodic cell. Each activation energy counts from the lowest state in its own cell, so a boundary that binds the mover can have a higher one than the crystal and still carry more. H, B, C, N and O were made to travel only as interstitials. This sort missed its lab check, of activation energies in metals. Differences between guests in one metal were off by 0.41 eV, or 148% of their measured size. Differences between metals' self-diffusion were off by 0.50 eV, or 54% of their measured size. Most guests' measurements are of the triple product, which includes segregation, and were compared with the route's top over the guest in the perfect crystal. The median of three of our higher-energy boundaries stood for a polycrystal. Each was taken in its easiest direction, though a real polycrystal needs the harder ones too."], "members": [{"member": "Mo (bcc)", "note": "For B as an interstitial, at the boundary: at its highest point along [1-12] the two sides have sheared by 0.5 Å, which one defect couldn't do to a wide boundary, so that barrier may depend on the cell's width.", "r²SCAN": -0.87, "PBEsol": -0.84, "RPBE": -0.79}, {"member": "W (bcc)", "note": "For B as an interstitial, at the boundary: at its highest point along [1-12] the two sides have sheared by 0.5 Å, which one defect couldn't do to a wide boundary, so that barrier may depend on the cell's width.", "r²SCAN": -1.3, "PBEsol": -1.23, "RPBE": -1.17}], "agreement": {"margin": 0.05, "all methods": {"on_each_member's_sign": {"agree": 2, "disagree": 0}, "on_each_pair's_order": {"agree": 1, "disagree": 0}}, "PBEsol against r²SCAN": {"on_each_member's_sign": {"agree": 2, "disagree": 0}, "on_each_pair's_order": {"agree": 1, "disagree": 0}, "mean_difference": 0.05, "mean_absolute_difference_as_percent_of_the_mean_size": 4.6, "mean_absolute_difference_in_changes_between_members_as_percent_of_their_mean_size": 9.3}, "RPBE against r²SCAN": {"on_each_member's_sign": {"agree": 2, "disagree": 0}, "on_each_pair's_order": {"agree": 1, "disagree": 0}, "mean_difference": 0.105, "mean_absolute_difference_as_percent_of_the_mean_size": 9.7, "mean_absolute_difference_in_changes_between_members_as_percent_of_their_mean_size": 11.6}}}]}